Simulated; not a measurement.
{"formula": "CsCuPuSe3", "space_group": "Cmcm", "property": "Bader charges", "method": {"name": "r²SCAN+rVV10, with Bader's analysis of the density", "program": "our DFT code", "known_error": "In our tests on over 100 crystals, our DFT code's and VASP's mean charges of an element differed by 0.01 e in the median, and by about 0.3 e at most, in perchlorates, where our DFT code's match a calculation with all the electrons."}, "notes": ["A Bader charge is not an oxidation state: in a salt it's usually smaller, and in an alloy it also counts how the atoms share the space.", "Our own script averages the atoms' charges, and gives any maximum of the density on a bond between two like atoms of a non-metal or metalloid to those atoms.", "The values leave out spin–orbit coupling.", "The remaining notes are on the crystal's structure and ground state.", "A partly filled 5f shell has several states in r²SCAN, and a calculation can end in one that is up to 0.1 eV per atom above the lowest, with another gap and another ranking of the magnetic orders.", "r²SCAN puts the filled 5f levels of plutonium too high and the empty ones too low, so the real gap may be much wider than r²SCAN's.", "r²SCAN+rVV10 can choose the wrong magnetic order, or give one to a crystal that really has none."], "caution": "The crystal's structure or ground state is in some doubt; see the notes after the results.", "values": {"mean_charges_e": {"Cs": 0.8, "Cu": 0.37, "Pu": 1.78, "Se": -0.98}, "mean_basin_volumes_Å3": {"Cs": 36.9, "Cu": 14.6, "Pu": 19.6, "Se": 33.8}}, "structure": {"cell": {"a": 4.14, "b": 15.605, "c": 10.691}, "sites": [["Cs", "4c", 0, 0.2582, 0.25], ["Cu", "4c", 0, 0.5355, 0.25], ["Pu", "4a", 0, 0, 0], ["Se", "4c", 0, 0.9454, 0.25], ["Se", "8f", 0, 0.3829, 0.5583]], "relaxed_in": "r²SCAN+rVV10", "starting_structure": "a guess, made by putting other elements into another crystal's structure, and relaxing or resizing it with learned potentials"}, "ground_state": {"method": "r²SCAN+rVV10", "program": "our DFT code", "energy_above_hull_meV_per_atom": 0, "magnetic_order": "antiferromagnetic", "kind_of_order_is_decided_in_this_method": false}, "notes_on_the_results": {"notes": ["The remaining notes are on the crystal's structure and ground state.", "The ground state's moments on plutonium are the spins alone, without the orbital moments that spin–orbit coupling brings. The real moments on plutonium, and their order, may be quite different, or they may vanish.", "The magnetic order is undecided, since the lowest states are too close to rank with confidence.", "The ground state's band edges weren't searched for again with spin–orbit coupling, so its gap with that may be too wide."]}, "run_times": {"this_property": ["Our DFT code, r²SCAN+rVV10 single point with Bader charges (24 atoms, 60 k-points, spin-polarised): 30 min on 16 vCPUs (Intel Xeon)."]}}